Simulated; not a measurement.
{"series": "The slip by [0 1 0] on (0 0 1) in MnP-type crystals", "what_changes": "the crystal", "about": "These values are gathered from the members' own records, and the series may have further members that aren't given here. A pair of members is compared in the methods that have both. The methods disagree on it if two put it in opposite orders, each by more than any stated margin, and it's otherwise too close to tell if one is within that margin. Signs are counted likewise. A percentage is null where the mean size is within the margin. Agreement between methods doesn't show that they're right.", "quantities": [{"quantity": "the highest energy on the straight path, in mJ/m²", "methods_and_checks": ["r²SCAN relaxed a member in the DFT code, with plane waves and PAW, and any other functional is a single point on that structure, scaled to its own volume but for HSE06 and TASK. The energy of slip hasn't been checked against measurements."], "members": [{"member": "NiSi", "r2SCAN": 2021.0, "PBEsol": 1967.0, "RPBE": 1704.0, "LDA": 2038.0}, {"member": "NiGe", "r2SCAN": 1592.0, "PBEsol": 1553.0, "RPBE": 1293.0, "LDA": 1637.0}, {"member": "PdSi", "r2SCAN": 1389.0, "PBEsol": 1443.0, "RPBE": 1205.0, "LDA": 1496.0}, {"member": "PdGe", "r2SCAN": 1170.0, "PBEsol": 1220.0, "RPBE": 975.0, "LDA": 1290.0}, {"member": "IrSi", "r2SCAN": 2899.0, "PBEsol": 2724.0, "RPBE": 2514.0, "LDA": 2773.0}, {"member": "PtSi", "r2SCAN": 1606.0, "PBEsol": 1603.0, "RPBE": 1403.0, "LDA": 1636.0}, {"member": "PtGe", "r2SCAN": 1362.0, "PBEsol": 1369.0, "RPBE": 1144.0, "LDA": 1420.0}], "agreement": {"margin": 5.0, "all methods": {"on_each_member's_sign": {"agree": 7, "disagree": 0}, "on_each_pair's_order": {"agree": 20, "disagree": 0, "too_close_to_tell": 1}}, "PBEsol against r2SCAN": {"on_each_member's_sign": {"agree": 7, "disagree": 0}, "on_each_pair's_order": {"agree": 21, "disagree": 0}, "mean_difference": -22.9, "mean_absolute_difference_as_percent_of_the_mean_size": 3.2, "mean_absolute_difference_in_changes_between_members_as_percent_of_their_mean_size": 14.0}, "RPBE against r2SCAN": {"on_each_member's_sign": {"agree": 7, "disagree": 0}, "on_each_pair's_order": {"agree": 21, "disagree": 0}, "mean_difference": -257.0, "mean_absolute_difference_as_percent_of_the_mean_size": 15.0, "mean_absolute_difference_in_changes_between_members_as_percent_of_their_mean_size": 14.0}, "LDA against r2SCAN": {"on_each_member's_sign": {"agree": 7, "disagree": 0}, "on_each_pair's_order": {"agree": 20, "disagree": 0, "too_close_to_tell": 1}, "mean_difference": 35.9, "mean_absolute_difference_as_percent_of_the_mean_size": 4.2, "mean_absolute_difference_in_changes_between_members_as_percent_of_their_mean_size": 14.1}}}, {"quantity": "the highest energy on the path that relaxes sideways, in mJ/m²", "methods_and_checks": ["r²SCAN relaxed a member in the DFT code, with plane waves and PAW, and any other functional is a single point on that structure, scaled to its own volume but for HSE06 and TASK. The energy of slip hasn't been checked against measurements."], "members": [{"member": "NiSi", "r2SCAN": 1478.0, "PBEsol": 1412.0, "RPBE": 1274.0, "LDA": 1493.0}, {"member": "NiGe", "r2SCAN": 1258.0, "PBEsol": 1160.0, "RPBE": 988.0, "LDA": 1239.0}, {"member": "PdSi", "r2SCAN": 1280.0, "PBEsol": 1211.0, "RPBE": 1062.0, "LDA": 1270.0}, {"member": "PdGe", "r2SCAN": 1006.0, "PBEsol": 948.0, "RPBE": 772.0, "LDA": 1018.0}], "agreement": {"margin": 5.0, "all methods": {"on_each_member's_sign": {"agree": 4, "disagree": 0}, "on_each_pair's_order": {"agree": 6, "disagree": 0}}, "PBEsol against r2SCAN": {"on_each_member's_sign": {"agree": 4, "disagree": 0}, "on_each_pair's_order": {"agree": 6, "disagree": 0}, "mean_difference": -72.8, "mean_absolute_difference_as_percent_of_the_mean_size": 5.8, "mean_absolute_difference_in_changes_between_members_as_percent_of_their_mean_size": 8.6}, "RPBE against r2SCAN": {"on_each_member's_sign": {"agree": 4, "disagree": 0}, "on_each_pair's_order": {"agree": 6, "disagree": 0}, "mean_difference": -232.0, "mean_absolute_difference_as_percent_of_the_mean_size": 18.4, "mean_absolute_difference_in_changes_between_members_as_percent_of_their_mean_size": 14.9}, "LDA against r2SCAN": {"on_each_member's_sign": {"agree": 4, "disagree": 0}, "on_each_pair's_order": {"agree": 6, "disagree": 0}, "mean_difference": -0.5, "mean_absolute_difference_as_percent_of_the_mean_size": 1.1, "mean_absolute_difference_in_changes_between_members_as_percent_of_their_mean_size": 8.6}}}]}